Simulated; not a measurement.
{"title": "F dissolved in TiAl₃, between its sites and at its vacancies", "series": ["F in intermetallic compounds, at vacancies", "F in intermetallic compounds, between the sites", "Light impurities in TiAl₃, at Al vacancies", "Light impurities in TiAl₃, at Ti vacancies", "Light impurities in TiAl₃, between the sites"], "method": "Plane-wave PAW DFT in VASP 6.6.1, in a neutral periodic cell of the ideal crystal, of fixed size, with no spin–orbit coupling. The supercells have no spin, though PBEsol tested the guest's main structures for a moment. The learned potentials PET-MAD-S 1.6 and PET-OMat-S 1.0 proposed structures and shaped the optimiser's steps, and give none of the values. r²SCAN relaxed them with quicker settings: a coarse 2×2×2 k-mesh, a smearing of 0.2 eV, a cutoff of 400 eV, and softer PAW datasets, some with fewer semicore shells. Those also gave the guest's force constants, by central differences with the host held still. Its final energies are single points at 500 eV, with the recommended or harder datasets, on a 5×5×4 mesh in the coarse mesh's density (Harris's energy), extrapolated from a smearing of 0.1 eV to none. For those each structure was given any symmetry that it had within 0.1 Å, and stretched to those datasets' lattice, which was relaxed at 800 eV. r²SCAN+rVV10, PBEsol and RPBE gave single points at those structures on the coarse mesh, stretched to each one's own lattice (for r²SCAN+rVV10 only to first order, by the pressure), and take r²SCAN's correction for the mesh and its force constants. Each relaxed its own gases and elements.", "search": "Each potential relaxed the guest from starts all over the crystal and within 2.8 Å of each vacancy, and shook the lowest forms. Forms with a neighbour of another element in the vacancy, and the guest at that neighbour's site, were also sought. r²SCAN screened the unlike low ones by single points, and relaxed the likeliest. A lower form can be missed, and the guest meets no other defect or guest. Twenty random cases were searched again, harder and from another seed but with the same potentials. They gave no lower interstitial, and one trap that was 0.04 eV lower. ", "definitions": "A solution energy is that of putting one guest atom in the crystal, in the lowest form found, and is positive where that costs energy. It's static unless it has the zero-point energies, of the guest and the gas alone. At a vacancy the guest may take the empty site or lie beside it, and the removed atom joins its own pure element (face-centred cubic Al; hexagonal close-packed Ti), so those energies are lower in a crystal that is poor in that element, and the sites are not for one equilibrium. A binding energy is that gained when an interstitial guest meets a vacancy that is already there. A solubility is the guests per host atom in equilibrium with 1 bar of each named gas, for an ideal gas and guests that don't meet. Above about −2 it only says how far the guest's activity must fall for the solution to be dilute, and any compound that the guest forms with the host would cap it. Values at a temperature count the guest's own harmonic vibrations and its equivalent places, but not the host's vibrations, expansion, melting or changes of phase, which can be worth a decade or two. A relaxation volume is the defect's swelling of the crystal at a fixed shape: the rise in the cell's pressure times its volume, over the bulk modulus for an even scaling of the perfect crystal. A free crystal's can differ much where the crystal is anisotropic or its atoms shift under pressure, and a small one even in sign. The strain energy is roughly what the even swelling would release, and hasn't been taken off.", "known_errors": "We found no sound measurement for this sort of guest and host, so these values are unchecked. In tests, a still finer mesh moved solution and binding energies by up to 0.07 eV (6%) in eight cases, harder datasets at 600 eV by up to 0.04 eV (1%) in six, and a self-consistent density moved five solution energies by up to 0.03 eV (1%). Seventeen metals' vacancies were within 3% of a second program's. The fine mesh's own correction can be 0.6 eV (20 to 60%), so the other methods, which borrow it, aren't wholly independent. The cell's size wasn't tested. Relaxation volumes come from the coarse mesh, and were up to 12% off for five interstitials, and probably about 20% for copper's vacancy, though one doubtful test gave 50%.", "host": {"name": "TiAl₃", "structure": "TiAl₃ type", "space_group": "I4/mmm (139)", "r²SCAN lattice constants, Å": [3.824, 3.824, 8.559], "r²SCAN bulk modulus, under a uniform stretch with no relaxation, GPa": 115, "supercell": "108 sites, about 11 Å or more from their images", "formation energy, eV per atom": {"r²SCAN": -0.44, "r²SCAN+rVV10": -0.44, "PBEsol": -0.4, "RPBE": -0.39}, "r²SCAN mean Bader charges, e": {"Ti": 0.91, "Al": -0.31}}, "forms": {"as an interstitial": {"solution energy, eV": {"from F₂ gas": {"static": {"r²SCAN": -1.44, "r²SCAN+rVV10": -1.5, "PBEsol": -1.3, "RPBE": -0.98}, "with zero-point energies": {"r²SCAN": -1.41, "r²SCAN+rVV10": -1.47, "PBEsol": -1.26, "RPBE": -0.95}}, "from HF, leaving H₂": {"static": {"r²SCAN": 1.39, "r²SCAN+rVV10": 1.32, "PBEsol": 1.5, "RPBE": 1.72}, "with zero-point energies": {"r²SCAN": 1.33, "r²SCAN+rVV10": 1.27, "PBEsol": 1.45, "RPBE": 1.67}}}, "agreement": "r²SCAN, r²SCAN+rVV10, PBEsol and RPBE put the static solution energy from F₂ gas from -1.50 to -0.98 eV, a spread of 36% of r²SCAN's value.", "log₁₀ of the solubility in this form": {"under F₂": {"100 °C": {"r²SCAN": 15.2, "r²SCAN+rVV10": 16.0, "PBEsol": 13.2, "RPBE": 8.9}, "400 °C": {"r²SCAN": 6.7, "r²SCAN+rVV10": 7.1, "PBEsol": 5.6, "RPBE": 3.2}, "800 °C": {"r²SCAN": 2.8, "r²SCAN+rVV10": 3.1, "PBEsol": 2.1, "RPBE": 0.6}}, "under HF and H₂": {"100 °C": {"r²SCAN": -22.3, "r²SCAN+rVV10": -21.4, "PBEsol": -23.9, "RPBE": -26.8}, "400 °C": {"r²SCAN": -14.2, "r²SCAN+rVV10": -13.7, "PBEsol": -15.1, "RPBE": -16.7}, "800 °C": {"r²SCAN": -10.4, "r²SCAN+rVV10": -10.1, "PBEsol": -11.0, "RPBE": -12.0}}}, "r²SCAN's lowest form": {"form": "The guest lies 1.47 Å from the nearest site, which is one of Al.", "guest's nearest atoms' distances, Å": {"Al": [1.81, 1.81], "Ti": [2.07]}, "guest's Bader charge, e": -1.04, "guest's Bader volume, Å³": 9.8, "quanta of the guest's vibrations, meV": [20, 47, 59], "relaxation volume, Å³": 11.8, "strain energy of the fixed cell, eV": 0.03, "atoms around the guest (x y z from it, Å)": "Al -1.53 -0.82 0.50; Al 0.82 1.53 0.50; Ti 0.70 -0.70 -1.82; Al -1.29 1.29 -1.91; Al 0.70 -2.68 0.44; Al 2.68 -0.70 0.44; Al 0.68 -0.68 2.65; Ti -1.26 1.26 2.59; Al -1.25 -2.59 -1.71; Al 2.59 1.25 -1.71; Al -3.15 1.25 0.41; Al -1.25 3.15 0.41"}}, "at the Al vacancy": {"site": "Al has 2 kinds of site, and its lowest vacancy found is on the Wyckoff site 2b with or without the guest.", "lone vacancy's formation energy, eV": {"r²SCAN": 2.55, "r²SCAN+rVV10": 2.61, "PBEsol": 2.56, "RPBE": 2.29}, "solution energy, with the making of the vacancy, eV": {"from F₂ gas": {"static": {"r²SCAN": -0.68, "r²SCAN+rVV10": -0.72, "PBEsol": -0.54, "RPBE": -0.41}, "with zero-point energies": {"r²SCAN": -0.67, "r²SCAN+rVV10": -0.71, "PBEsol": -0.53, "RPBE": -0.4}}, "from HF, leaving H₂": {"static": {"r²SCAN": 2.15, "r²SCAN+rVV10": 2.1, "PBEsol": 2.26, "RPBE": 2.29}, "with zero-point energies": {"r²SCAN": 2.07, "r²SCAN+rVV10": 2.03, "PBEsol": 2.19, "RPBE": 2.22}}}, "binding energy, eV": {"static": {"r²SCAN": 1.79, "r²SCAN+rVV10": 1.83, "PBEsol": 1.8, "RPBE": 1.72}, "with zero-point energies": {"r²SCAN": 1.81, "r²SCAN+rVV10": 1.86, "PBEsol": 1.82, "RPBE": 1.74}}, "agreement": "r²SCAN, r²SCAN+rVV10, PBEsol and RPBE put the static binding energy from 1.72 to 1.83 eV, a spread of 6% of r²SCAN's value.", "log₁₀ of the vacancies per host atom that would trap half of the guests": {"100 °C": {"r²SCAN": -25.0, "r²SCAN+rVV10": -25.6, "PBEsol": -25.2, "RPBE": -24.1}, "400 °C": {"r²SCAN": -14.2, "r²SCAN+rVV10": -14.5, "PBEsol": -14.3, "RPBE": -13.7}, "800 °C": {"r²SCAN": -9.2, "r²SCAN+rVV10": -9.4, "PBEsol": -9.3, "RPBE": -8.9}}, "in r²SCAN": {"form": "The guest is on a site of Al, 0.55 Å from its centre.", "guest's nearest atoms' distances, Å": {"Ti": [2.12, 2.12], "Al": [2.7, 2.7]}, "guest's Bader charge, e": -0.84, "guest's Bader volume, Å³": 11.2, "quanta of the guest's vibrations, meV": [20, 27, 31], "relaxation volume, Å³": -1.1, "strain energy of the fixed cell, eV": 0.0, "atoms around the guest (x y z from it, Å)": "Ti -1.25 -1.71 0.00; Ti -1.25 1.71 0.00; Al -1.41 0.00 -2.30; Al -1.41 0.00 2.30; Al 0.56 -1.93 -2.21; Al 0.56 1.93 -2.21; Al 0.56 1.93 2.21; Al 0.56 -1.93 2.21; Ti 2.43 -1.90 0.00; Ti 2.43 1.90 0.00; Al 2.47 0.00 -2.16; Al 2.47 0.00 2.16; Al -3.31 0.00 0.00"}}, "at the Ti vacancy": {"lone vacancy's formation energy, eV": {"r²SCAN": 2.73, "r²SCAN+rVV10": 2.78, "PBEsol": 2.59, "RPBE": 2.4}, "solution energy, with the making of the vacancy, eV": {"from F₂ gas": {"static": {"r²SCAN": -0.32, "r²SCAN+rVV10": -0.35, "PBEsol": -0.34, "RPBE": -0.18}, "with zero-point energies": {"r²SCAN": -0.31, "r²SCAN+rVV10": -0.34, "PBEsol": -0.33, "RPBE": -0.17}}, "from HF, leaving H₂": {"static": {"r²SCAN": 2.51, "r²SCAN+rVV10": 2.47, "PBEsol": 2.46, "RPBE": 2.52}, "with zero-point energies": {"r²SCAN": 2.44, "r²SCAN+rVV10": 2.4, "PBEsol": 2.39, "RPBE": 2.45}}}, "binding energy, eV": {"static": {"r²SCAN": 1.61, "r²SCAN+rVV10": 1.63, "PBEsol": 1.63, "RPBE": 1.6}, "with zero-point energies": {"r²SCAN": 1.63, "r²SCAN+rVV10": 1.65, "PBEsol": 1.65, "RPBE": 1.62}}, "agreement": "r²SCAN, r²SCAN+rVV10, PBEsol and RPBE put the static binding energy from 1.60 to 1.63 eV, a spread of 2% of r²SCAN's value.", "log₁₀ of the vacancies per host atom that would trap half of the guests": {"100 °C": {"r²SCAN": -23.0, "r²SCAN+rVV10": -23.2, "PBEsol": -23.3, "RPBE": -22.8}, "400 °C": {"r²SCAN": -13.3, "r²SCAN+rVV10": -13.4, "PBEsol": -13.4, "RPBE": -13.2}, "800 °C": {"r²SCAN": -8.8, "r²SCAN+rVV10": -8.8, "PBEsol": -8.9, "RPBE": -8.7}}, "in r²SCAN": {"form": "The guest lies 1.39 Å from the nearest site, which is one of Ti. Site with no atom of its own within 0.7 Å: Ti (1.4 Å from the guest).", "guest's nearest atoms' distances, Å": {"Al": [1.9, 1.9, 2.34]}, "guest's Bader charge, e": -1.04, "guest's Bader volume, Å³": 11.8, "quanta of the guest's vibrations, meV": [9, 38, 39], "relaxation volume, Å³": 2.2, "strain energy of the fixed cell, eV": 0.0, "atoms around the guest (x y z from it, Å)": "Al 1.52 0.55 -1.00; Al -0.55 -1.52 -1.00; Al 1.36 -1.36 1.32; Al -2.56 0.53 -1.00; Al -0.53 2.56 -1.00; Al 1.36 2.37 1.21; Al -2.37 -1.36 1.21; Al -0.51 0.51 -3.10; Al -2.32 2.32 1.16"}}}, "run_times": ["a perfect crystal, relaxed in r²SCAN in VASP, 4 runs (1 to 4 atoms): 50 to 917 s each on 32 vCPUs (AMD EPYC, Intel Xeon).", "a perfect crystal, relaxed in PBEsol in VASP, 3 runs (1 to 4 atoms): 27 to 326 s each on 32 vCPUs (AMD EPYC).", "a perfect crystal, relaxed in RPBE in VASP, 3 runs (1 to 4 atoms): 27 to 406 s each on 32 vCPUs (AMD EPYC).", "a perfect crystal, relaxed in r²SCAN+rVV10 in VASP, 3 runs (1 to 4 atoms): 52 to 873 s each on 32 vCPUs (AMD EPYC).", "a reference gas, relaxed in r²SCAN in VASP, with its vibrations, 3 runs (2 atoms): 197 to 355 s each on 16 vCPUs (AMD EPYC, Intel Xeon).", "a reference gas, relaxed in PBEsol in VASP, with its vibrations, 3 runs (2 atoms): 142 to 195 s each on 16 vCPUs (AMD EPYC, Intel Xeon).", "a reference gas, relaxed in RPBE in VASP, with its vibrations, 3 runs (2 atoms): 90 to 153 s each on 16 vCPUs (AMD EPYC).", "a reference gas, relaxed in r²SCAN+rVV10 in VASP, with its vibrations, 3 runs (2 atoms): 550 to 829 s each on 16 vCPUs (AMD EPYC).", "single points in r²SCAN and r²SCAN+rVV10 in VASP, with Bader charges by critic2, and r²SCAN's levels on the fine mesh, 11 runs (107 to 109 atoms): 1,682 to 6,347 s each on 32 vCPUs (AMD EPYC, Intel Xeon).", "a PBEsol single point in VASP, on the coarse mesh, 11 runs (107 to 109 atoms): 355 to 643 s each on 16 vCPUs (AMD EPYC, Intel Xeon).", "a RPBE single point in VASP, on the coarse mesh, 11 runs (107 to 109 atoms): 460 to 962 s each on 16 vCPUs (AMD EPYC, Intel Xeon).", "a search for forms and paths with the learned potential PET-MAD-S 1.6, which only proposes structures (109 atoms): 961 s on 8 vCPUs (Intel Xeon).", "a search for forms and paths with the learned potential PET-OMat-S 1.0, which only proposes structures (109 atoms): 595 s on 8 vCPUs (Intel Xeon).", "the choice of the next runs, with any further paths from the learned potential PET-MAD-S 1.6, 5 runs: 2 to 3 s each on 4 vCPUs (AMD EPYC, Intel Xeon).", "a r²SCAN single point in VASP, to screen a proposed structure, 24 runs (107 to 109 atoms): 339 to 1,035 s each on 16 vCPUs (AMD EPYC, Intel Xeon).", "a r²SCAN relaxation in VASP, with the guest's force constants, 7 runs (108 to 109 atoms): 1,292 to 2,851 s each on 32 vCPUs (AMD EPYC, Intel Xeon).", "a r²SCAN search for a saddle in VASP, with the guest's force constants and a descent to its ends, 5 runs (109 atoms): 1,243 to 3,164 s each on 32 vCPUs (AMD EPYC, Intel Xeon).", "PBEsol single points in VASP, with and without spin, 4 runs (108 to 109 atoms): 1,239 to 1,536 s each on 16 vCPUs (AMD EPYC).", "a search for single sites' forms with the learned potential PET-MAD-S 1.6, which only proposes structures, 2 runs (107 atoms): 213 to 386 s each on 4 vCPUs (AMD EPYC).", "a search for single sites' forms with the learned potential PET-OMat-S 1.0, which only proposes structures, 2 runs (107 atoms): 177 to 222 s each on 4 vCPUs (AMD EPYC).", "a r²SCAN relaxation in VASP, 3 runs (107 atoms): 594 to 617 s each on 32 vCPUs (AMD EPYC, Intel Xeon).", "a search for the guest's forms at a vacancy with the learned potential PET-MAD-S 1.6, which only proposes structures, 4 runs (108 atoms): 165 to 312 s each on 8 vCPUs (AMD EPYC, Intel Xeon).", "a search for the guest's forms at a vacancy with the learned potential PET-OMat-S 1.0, which only proposes structures, 2 runs (108 atoms): 172 to 188 s each on 8 vCPUs (AMD EPYC, Intel Xeon)."]}